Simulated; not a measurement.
{"material": "P6₃/mmc V₂AlC(0001) on R-3m KPrTe₂(10-14)", "family": "metals on semiconductors and insulators", "design": {"substrate": "KPrTe2", "film": "V2AlC", "fit": 1}, "method": "One abrupt interface between two stoichiometric slabs in vacuum, at 0 K, with the film strained to the substrate. Indices are on the axes of each space group's standard setting. Each crystal was relaxed beforehand in r²SCAN+rVV10 in VASP. The learned potential PET-MAD ranked its faces and endings, and with D3 chose the arrangement, and but for magnetic metals and some other magnets set the film's thinning and inner displacements and each slab's far face, which DFT holds as they are. r²SCAN+rVV10 in our DFT code (PAW, 480 eV, dipole correction) relaxed up to 6 Å on each side of the interface, and the same atoms of each slab alone, for up to three pairs of endings. The values are those of the pair with the highest work of separation less the cost of its two cuts, which is the potential's less what the bare slabs gain in DFT. Band edges are those of the unstrained bulk crystals in HSE06, plus any spin–orbit shift from r²SCAN in VASP, lined up by the atoms' potentials in each slab's middle, and followed to the interface along any field there.", "check_against_measurements": {"summary": "The barriers were compared with published measurements on 249 pairs, whatever face was measured and with a pair's two barriers related by its measured gap, and were 0.45 eV off for electrons and 0.53 for holes (root mean square), with the largest misses on wide gaps. Their differences between two substrates under one metal beat predicting none, though for electrons only narrowly without the gaps of over 5 eV, but those between two metals on one substrate didn't: they were 0.44 eV off against 0.38, though 70% of those measured at 0.2 eV or more had the right sign. The works were compared with those of 62 pairs, mostly from liquid drops on ceramics or glass and then raised by 28% (the median by which the solid metals' calculated surface energies exceed their liquids' measured surface tensions), and were 0.76 J/m² too high on average, most of all on nitrides, SiC and diamond, and their differences were worse than predicting none (1.04 against 0.54 J/m²). The dipole is unchecked. Where two metals' barriers were calculated to differ by 0.65 eV or more, the measured difference was typically a third of that, so a ranking of metals is the calculation's, and may not hold in real contacts. The 25 electron barriers that were calculated at 0.6 eV or less, with 1.5 eV or more for holes, were 0.5 eV too low on average. About a fifth of the library was added after this comparison: most of its magnets, ordered alloys and semimetals, every crystal of over 24 atoms, and those with Pr, Nd or a noble gas. Eleven electron barriers with those metals, seven of them Cr's, were then 0.77 eV off, or 0.43 without Cr on BN, which was 2.2 eV too low. Three more were stopped unfinished.", "properties": {"electron barrier": {"bar": "missed, with an error in a change of substrate of 0.63 eV, against a bar of 0.40 and 1.31 for predicting no change", "least_change_taken_as_resolved": "0.65 eV"}, "hole barrier": {"bar": "missed, with an error in a change of substrate of 0.80 eV, against a bar of 0.40 and 1.71 for predicting no change", "least_change_taken_as_resolved": "0.8 eV"}}, "failed": {"a barrier's change between two metals on one substrate": "an error of 0.44 eV, against a bar of 0.40 and 0.38 for predicting no change", "work of separation": "an error in a change of 1.04 J/m², against a bar of 0.45 and 0.54 for predicting no change"}}, "known_limit": "Against measurements of liquid metals on crystals with a gap, this method's works of separation did worse than predicting no change. They are those of ideal, clean faces, and can be many times the measured ones, above all on diamond, SiC and nitrides.", "warnings": ["The 4f electrons of Pr are held in the core, as for a trivalent atom, by pslibrary's PAW files with an added f projector that was set by agreement with VASP.", "In real KPrTe₂, 4f levels can lie inside this gap, which may then be narrower, and neither code has them.", "Nothing tests how far the two crystals would react in time, or whether this interface could be grown. Other faces, endings or oxygen contents can give very different values."], "caution": "Some of these results are doubtful; see the notes after them.", "substrate": {"formula": "KPrTe2", "space_group": "R-3m", "lattice_lengths_A": [4.626, 4.626, 24.361], "face": "(10-14)", "cells_in_the_ending": 1, "outer_planes_before_relaxing": "KPrTe₂, KPrTe₂ at 3.5 Å", "on_the_relaxed_bare_face": "each element's outermost atom lies at a depth of 0.0 Å for Te, 0.1 Å for K and 0.4 Å for Pr", "hse06_gap_eV": 1.6, "r2scan_rvv10_gap_without_spin_orbit_coupling_eV": 1.53, "spin_orbit_coupling_included": true, "bare_ionisation_energy_eV": 4.71, "bare_electron_affinity_eV": 3.1}, "film": {"formula": "V2AlC", "space_group": "P6_3/mmc", "lattice_lengths_A": [2.88, 2.88, 13.097], "face": "(0001)", "cells_in_the_ending": 1, "outer_planes_before_relaxing": "V, C at 1.1 Å, V at 2.3 Å", "on_the_relaxed_bare_face": "each element's outermost atom lies at a depth of 0.0 Å for V, 1.1 Å for C and 4.5 Å for Al", "note": "The lattice lengths are the unstrained crystal's, and the bare levels the strained film's.", "bare_work_function_eV": 5.04}, "fit": "20 cells of V₂AlC(0001) on 3 of KPrTe₂(10-14), with [10-10] along [20-2-1], in 134.9 Å² and 244 atoms; the film is strained by −2.6% and −3.6% in the plane and +1.7% along its normal", "values": {"electron_barrier_eV": 0.18, "hole_barrier_eV": 1.42, "work_of_separation_J_per_m2": 1.79, "shortest_distance_across_A": 2.68, "interface_dipole_eV": 1.76}, "standard_errors": {"electron_barrier_eV": 0.2, "hole_barrier_eV": 0.2, "interface_dipole_eV": 0.2}, "definitions": {"electron_barrier_eV": "The substrate's conduction edge less the Fermi level.", "hole_barrier_eV": "The Fermi level less the substrate's valence edge.", "work_of_separation_J_per_m2": "The energy to part the interface into two relaxed slabs, with the film still strained.", "shortest_distance_across_A": "The shortest distance between an atom of the substrate and one of the film.", "interface_dipole_eV": "How far joining raises the film's levels against the substrate's, from where a common vacuum level puts them.", "standard_errors": "Rough allowances for tied endings, a field in a slab, charge in r²SCAN's bands or a semimetal's gap on the k-mesh. They aren't statistical, and leave out the method's own error."}, "search": ["the learned potential PET-MAD, with D3's dispersion, relaxed 32 placings of 2 pairs of endings, and has a work of separation of 2.00 J/m² for this one", "KPrTe₂ ends, before relaxing and in one cell of its face, in KPrTe₂, KPrTe₂ at 3.5 Å", "V₂AlC ends, before relaxing and in one cell of its face, in V, C at 1.1 Å, V at 2.3 Å", "the potential has no spin, and was given La in place of Pr"], "other_endings": ["in the same DFT with V₂AlC ending in Al, V at 2.1 Å, which ranks 1.21 J/m² behind: electron barrier 0.57 eV, hole barrier 1.03 eV, dipole +0.56 eV and work of separation 0.53 J/m², with a bare work function of 4.24 eV for V₂AlC and Al–Te nearest across (its joined cell's furthest atom, of K, moved 0.20 Å)"], "bonding": "shortest distance across 2.68 Å (V–Te, the film's atom first); contacts within 1.17 times their covalent radii and 0.7 Å of both atoms' shortest: V–Te 13.3 per nm² at 2.68–3.16 Å, V–Pr 5.9 per nm² at 2.77–3.51 Å, V–K 3.7 per nm² at 3.18–3.38 Å", "structure": {"cell_A": [[0.0, 9.72, 0.0], [-13.878, 0.0, 0.0], [0.0, 0.0, 48.0]], "symbols": "Te K Pr Te Te K Pr Te Te K Pr Te Te K Pr Te Te K Pr Te Te K Pr Te Te K Pr Te Te K Pr Te Te K Pr Te Te K Pr Te Te K Pr Te Te K Pr Te Te K Pr Te Te K Pr Te Te K Pr Te Te K Pr Te Te K Pr Te Te K Pr Te Te K Pr Te Te K Pr Te Te K Pr Te Al V C V Al V C V Al V C V Al V C V Al V C V Al V C V Al V C V Al V C V Al V C V Al V C V Al V C V Al V C V Al V C V Al V C V Al V C V Al V C V Al V C V Al V C V Al V C V Al V C V Al V C V Al V C V Al V C V Al V C V Al V C V Al V C V Al V C V Al V C V Al V C V Al V C V Al V C V Al V C V Al V C V Al V C V Al V C V Al V C V Al V C V Al V C V Al V C V Al V C V", "substrate_atoms": 84, "positions_from_the_learned_potential_A": [[-6.93, 8.75, 6.87], [-9.25, 6.1, 7.03], [-9.25, 1.12, 7.27], [-6.94, 3.39, 7.19], [-4.63, 1.26, 10.4], [-6.94, 8.35, 10.41], [-6.94, 3.52, 10.42], [-9.26, 5.74, 10.56], [-6.94, 3.55, 13.68], [-9.25, 0.91, 13.81], [-9.25, 5.77, 13.81], [-6.94, 8.0, 13.95], [-4.63, 5.75, 17.03], [-6.94, 3.11, 17.16], [-6.94, 7.97, 17.16], [-9.25, 0.48, 17.3], [-6.94, 7.95, 20.37], [-9.25, 5.32, 20.51], [-9.25, 0.46, 20.51], [-6.94, 2.68, 20.64], [-4.62, 0.48, 23.76], [-6.92, 7.54, 23.86], [-6.94, 2.7, 23.84], [-9.24, 4.93, 23.95], [-7.21, 2.47, 27.51], [-9.34, 0.03, 26.91], [-9.27, 5.03, 27.14], [-7.02, 7.26, 27.7], [-2.31, 8.75, 6.87], [-4.62, 6.1, 7.03], [-4.62, 1.12, 7.27], [-2.31, 3.39, 7.19], [-0.0, 1.26, 10.4], [-2.31, 8.35, 10.41], [-2.31, 3.52, 10.42], [-4.63, 5.74, 10.56], [-2.31, 3.55, 13.68], [-4.63, 0.91, 13.81], [-4.63, 5.77, 13.81], [-2.31, 8.0, 13.95], [-0.0, 5.75, 17.03], [-2.31, 3.11, 17.16], [-2.31, 7.97, 17.16], [-4.63, 0.48, 17.3], [-2.31, 7.95, 20.37], [-4.63, 5.32, 20.51], [-4.63, 0.46, 20.51], [-2.31, 2.68, 20.64], [-13.87, 0.49, 23.73], [-2.32, 7.54, 23.85], [-2.3, 2.7, 23.84], [-4.62, 4.9, 24.31], [-2.03, 2.47, 27.5], [-4.61, 0.0, 26.95], [-4.62, 4.41, 27.53], [-2.2, 7.26, 27.7], [-11.56, 8.75, 6.87], [-13.87, 6.1, 7.03], [-13.87, 1.12, 7.27], [-11.56, 3.39, 7.19], [-9.25, 1.26, 10.4], [-11.57, 8.35, 10.41], [-11.57, 3.52, 10.42], [-0.0, 5.74, 10.56], [-11.57, 3.55, 13.68], [-13.88, 0.91, 13.81], [-13.88, 5.77, 13.81], [-11.57, 8.0, 13.95], [-9.25, 5.75, 17.03], [-11.57, 3.11, 17.16], [-11.57, 7.97, 17.16], [-13.88, 0.48, 17.3], [-11.57, 7.95, 20.37], [-13.88, 5.32, 20.51], [-13.88, 0.46, 20.51], [-11.57, 2.68, 20.64], [-9.26, 0.49, 23.74], [-11.56, 7.54, 23.83], [-11.56, 2.73, 23.78], [-0.01, 4.92, 23.95], [-11.55, 2.83, 27.63], [-13.77, 0.05, 26.9], [-13.84, 5.02, 27.14], [-11.56, 7.38, 27.44], [-7.38, 2.3, 41.13], [-7.38, 3.92, 38.92], [-6.0, 3.1, 37.77], [-7.38, 2.29, 36.6], [-7.39, 3.91, 34.43], [-7.4, 2.29, 32.26], [-6.01, 3.11, 31.12], [-7.37, 3.91, 29.93], [-8.77, 9.59, 41.13], [-8.77, 1.49, 38.92], [-7.39, 0.67, 37.77], [-8.77, 9.58, 36.6], [-8.77, 1.48, 34.43], [-8.77, 9.59, 32.25], [-7.39, 0.69, 31.07], [-8.75, 1.48, 29.94], [-7.38, 7.16, 41.13], [-7.38, 8.78, 38.92], [-6.0, 7.96, 37.77], [-7.38, 7.15, 36.6], [-7.39, 8.77, 34.43], [-7.4, 7.16, 32.27], [-6.0, 7.98, 31.12], [-7.38, 8.78, 29.95], [-8.77, 4.73, 41.13], [-8.77, 6.35, 38.92], [-7.39, 5.53, 37.77], [-8.77, 4.72, 36.6], [-8.77, 6.34, 34.43], [-8.78, 4.72, 32.24], [-7.38, 5.54, 31.09], [-8.73, 6.35, 29.94], [-10.16, 2.3, 41.13], [-10.16, 3.92, 38.92], [-8.77, 3.1, 37.77], [-10.16, 2.29, 36.6], [-10.16, 3.91, 34.43], [-10.15, 2.28, 32.25], [-8.78, 3.1, 31.06], [-10.19, 3.9, 29.95], [-11.55, 9.59, 41.13], [-11.55, 1.49, 38.92], [-10.16, 0.67, 37.77], [-11.55, 9.58, 36.6], [-11.55, 1.48, 34.43], [-11.55, 9.58, 32.26], [-10.16, 0.67, 31.08], [-11.55, 1.47, 29.95], [-10.16, 7.16, 41.13], [-10.16, 8.78, 38.92], [-8.77, 7.96, 37.77], [-10.16, 7.15, 36.6], [-10.16, 8.77, 34.43], [-10.16, 7.15, 32.25], [-8.77, 7.98, 31.08], [-10.17, 8.77, 29.96], [-11.55, 4.73, 41.13], [-11.55, 6.35, 38.92], [-10.16, 5.53, 37.77], [-11.55, 4.72, 36.6], [-11.55, 6.34, 34.43], [-11.55, 4.72, 32.25], [-10.16, 5.53, 31.07], [-11.55, 6.33, 29.93], [-12.93, 2.3, 41.13], [-12.94, 3.92, 38.92], [-11.55, 3.1, 37.77], [-12.94, 2.29, 36.6], [-12.94, 3.91, 34.43], [-12.95, 2.28, 32.25], [-11.55, 3.09, 31.12], [-12.91, 3.9, 29.95], [-0.44, 9.59, 41.13], [-0.45, 1.49, 38.92], [-12.94, 0.67, 37.77], [-0.45, 9.58, 36.6], [-0.45, 1.48, 34.43], [-0.45, 9.59, 32.25], [-12.94, 0.67, 31.08], [-0.47, 1.48, 29.94], [-12.93, 7.16, 41.13], [-12.94, 8.78, 38.92], [-11.55, 7.96, 37.77], [-12.94, 7.15, 36.6], [-12.94, 8.77, 34.43], [-12.94, 7.15, 32.25], [-11.55, 7.96, 31.09], [-12.93, 8.77, 29.96], [-0.44, 4.73, 41.13], [-0.45, 6.35, 38.92], [-12.94, 5.53, 37.77], [-0.45, 4.72, 36.6], [-0.45, 6.34, 34.43], [-0.44, 4.72, 32.24], [-12.94, 5.53, 31.07], [-0.49, 6.35, 29.94], [-1.83, 2.3, 41.13], [-1.83, 3.92, 38.92], [-0.45, 3.1, 37.77], [-1.83, 2.29, 36.6], [-1.84, 3.91, 34.43], [-1.82, 2.29, 32.26], [-0.45, 3.1, 31.06], [-1.85, 3.91, 29.93], [-3.22, 9.59, 41.13], [-3.22, 1.49, 38.92], [-1.83, 0.67, 37.77], [-3.22, 9.58, 36.6], [-3.22, 1.48, 34.43], [-3.2, 9.61, 32.26], [-1.84, 0.69, 31.07], [-3.24, 1.53, 29.92], [-1.83, 7.16, 41.13], [-1.83, 8.78, 38.92], [-0.45, 7.96, 37.77], [-1.83, 7.15, 36.6], [-1.84, 8.77, 34.43], [-1.82, 7.16, 32.27], [-0.45, 7.98, 31.08], [-1.84, 8.78, 29.96], [-3.22, 4.73, 41.13], [-3.22, 6.35, 38.92], [-1.83, 5.53, 37.77], [-3.22, 4.72, 36.6], [-3.22, 6.34, 34.43], [-3.19, 4.72, 32.29], [-1.84, 5.54, 31.09], [-3.26, 6.35, 30.0], [-4.61, 2.3, 41.13], [-4.61, 3.92, 38.92], [-3.22, 3.1, 37.77], [-4.61, 2.29, 36.6], [-4.61, 3.91, 34.43], [-4.61, 2.29, 32.27], [-3.21, 3.11, 31.12], [-4.61, 3.97, 30.08], [-6.0, 9.59, 41.13], [-6.0, 1.49, 38.92], [-4.61, 0.67, 37.77], [-6.0, 9.58, 36.6], [-6.0, 1.48, 34.43], [-6.01, 9.61, 32.26], [-4.61, 0.68, 31.1], [-5.98, 1.53, 29.92], [-4.61, 7.16, 41.13], [-4.61, 8.78, 38.92], [-3.22, 7.96, 37.77], [-4.61, 7.15, 36.6], [-4.61, 8.77, 34.43], [-4.61, 7.18, 32.3], [-3.22, 7.98, 31.12], [-4.61, 8.79, 30.03], [-6.0, 4.73, 41.13], [-6.0, 6.35, 38.92], [-4.61, 5.53, 37.77], [-6.0, 4.72, 36.6], [-6.0, 6.34, 34.43], [-6.03, 4.72, 32.29], [-4.61, 5.56, 31.21], [-5.96, 6.35, 30.0]], "relaxed_positions_A": [[-6.93, 8.75, 6.87], [-9.25, 6.1, 7.03], [-9.25, 1.12, 7.27], [-6.94, 3.39, 7.19], [-4.63, 1.26, 10.4], [-6.94, 8.35, 10.41], [-6.94, 3.52, 10.42], [-9.26, 5.74, 10.56], [-6.94, 3.55, 13.68], [-9.25, 0.91, 13.81], [-9.25, 5.77, 13.81], [-6.94, 8.0, 13.95], [-4.63, 5.75, 17.03], [-6.94, 3.11, 17.16], [-6.94, 7.97, 17.16], [-9.25, 0.48, 17.3], [-6.94, 7.95, 20.37], [-9.25, 5.32, 20.51], [-9.25, 0.46, 20.51], [-6.94, 2.68, 20.64], [-4.62, 0.44, 23.69], [-6.95, 7.49, 23.86], [-6.94, 2.68, 23.91], [-9.25, 4.87, 23.89], [-7.12, 2.43, 27.38], [-9.31, 0.01, 26.81], [-9.27, 4.89, 27.1], [-7.11, 7.12, 27.64], [-2.31, 8.75, 6.87], [-4.62, 6.1, 7.03], [-4.62, 1.12, 7.27], [-2.31, 3.39, 7.19], [-0.0, 1.26, 10.4], [-2.31, 8.35, 10.41], [-2.31, 3.52, 10.42], [-4.63, 5.74, 10.56], [-2.31, 3.55, 13.68], [-4.63, 0.91, 13.81], [-4.63, 5.77, 13.81], [-2.31, 8.0, 13.95], [0.0, 5.75, 17.03], [-2.31, 3.11, 17.16], [-2.31, 7.97, 17.16], [-4.63, 0.48, 17.3], [-2.31, 7.95, 20.37], [-4.63, 5.32, 20.51], [-4.63, 0.46, 20.51], [-2.31, 2.68, 20.64], [-13.86, 0.45, 23.65], [-2.3, 7.49, 23.86], [-2.3, 2.68, 23.91], [-4.62, 4.87, 24.1], [-2.11, 2.43, 27.38], [-4.62, -0.15, 26.89], [-4.62, 4.51, 27.32], [-2.12, 7.12, 27.64], [-11.56, 8.75, 6.87], [-13.87, 6.1, 7.03], [-13.87, 1.12, 7.27], [-11.56, 3.39, 7.19], [-9.25, 1.26, 10.4], [-11.57, 8.35, 10.41], [-11.57, 3.52, 10.42], [-0.0, 5.74, 10.56], [-11.57, 3.55, 13.68], [-13.88, 0.91, 13.81], [-13.88, 5.77, 13.81], [-11.57, 8.0, 13.95], [-9.25, 5.75, 17.03], [-11.57, 3.11, 17.16], [-11.57, 7.97, 17.16], [-13.88, 0.48, 17.3], [-11.57, 7.95, 20.37], [-13.88, 5.32, 20.51], [-13.88, 0.46, 20.51], [-11.57, 2.68, 20.64], [-9.27, 0.45, 23.65], [-11.56, 7.49, 23.85], [-11.56, 2.69, 23.77], [0.01, 4.87, 23.9], [-11.56, 2.74, 27.57], [-13.8, 0.01, 26.81], [-13.84, 4.88, 27.11], [-11.56, 7.4, 27.46], [-7.39, 2.18, 41.04], [-7.39, 3.79, 38.83], [-6.0, 2.98, 37.68], [-7.39, 2.17, 36.51], [-7.39, 3.78, 34.35], [-7.4, 2.17, 32.16], [-6.02, 2.98, 31.04], [-7.36, 3.79, 29.83], [-8.78, 9.47, 41.04], [-8.78, 1.36, 38.83], [-7.39, 0.55, 37.68], [-8.78, 9.46, 36.51], [-8.78, 1.35, 34.35], [-8.78, 9.46, 32.14], [-7.38, 0.57, 30.97], [-8.76, 1.37, 29.86], [-7.39, 7.04, 41.04], [-7.39, 8.65, 38.83], [-6.0, 7.84, 37.68], [-7.39, 7.03, 36.51], [-7.39, 8.64, 34.35], [-7.4, 7.03, 32.17], [-6.0, 7.85, 31.03], [-7.37, 8.65, 29.87], [-8.78, 4.61, 41.04], [-8.78, 6.22, 38.83], [-7.39, 5.41, 37.68], [-8.78, 4.6, 36.51], [-8.78, 6.21, 34.35], [-8.78, 4.59, 32.14], [-7.39, 5.41, 30.98], [-8.75, 6.23, 29.86], [-10.16, 2.18, 41.04], [-10.16, 3.79, 38.83], [-8.78, 2.98, 37.68], [-10.17, 2.17, 36.51], [-10.17, 3.78, 34.35], [-10.16, 2.15, 32.16], [-8.78, 2.98, 30.96], [-10.2, 3.77, 29.86], [-11.55, 9.47, 41.04], [-11.55, 1.36, 38.83], [-10.17, 0.55, 37.68], [-11.55, 9.46, 36.51], [-11.56, 1.35, 34.35], [-11.56, 9.45, 32.15], [-10.16, 0.54, 30.96], [-11.56, 1.36, 29.88], [-10.16, 7.04, 41.04], [-10.16, 8.65, 38.83], [-8.78, 7.84, 37.68], [-10.17, 7.03, 36.51], [-10.17, 8.64, 34.35], [-10.17, 7.02, 32.15], [-8.77, 7.84, 30.98], [-10.18, 8.62, 29.86], [-11.55, 4.61, 41.04], [-11.55, 6.22, 38.83], [-10.17, 5.41, 37.68], [-11.55, 4.6, 36.51], [-11.56, 6.21, 34.35], [-11.56, 4.59, 32.17], [-10.16, 5.4, 30.97], [-11.56, 6.18, 29.84], [-12.94, 2.18, 41.04], [-12.94, 3.79, 38.83], [-11.55, 2.98, 37.68], [-12.94, 2.17, 36.51], [-12.94, 3.78, 34.35], [-12.95, 2.15, 32.16], [-11.56, 2.96, 31.03], [-12.91, 3.77, 29.86], [-0.45, 9.47, 41.04], [-0.45, 1.36, 38.83], [-12.94, 0.55, 37.68], [-0.45, 9.46, 36.51], [-0.45, 1.35, 34.35], [-0.45, 9.46, 32.14], [-12.95, 0.54, 30.96], [-0.47, 1.37, 29.86], [-12.94, 7.04, 41.04], [-12.94, 8.65, 38.83], [-11.55, 7.84, 37.68], [-12.94, 7.03, 36.51], [-12.94, 8.64, 34.35], [-12.94, 7.02, 32.15], [-11.56, 7.81, 30.98], [-12.93, 8.62, 29.86], [-0.45, 4.61, 41.04], [-0.45, 6.22, 38.83], [-12.94, 5.41, 37.68], [-0.45, 4.6, 36.51], [-0.45, 6.21, 34.35], [-0.45, 4.59, 32.14], [-12.95, 5.4, 30.97], [-0.48, 6.24, 29.86], [-1.84, 2.18, 41.04], [-1.84, 3.79, 38.83], [-0.45, 2.98, 37.68], [-1.84, 2.17, 36.51], [-1.84, 3.78, 34.35], [-1.83, 2.17, 32.16], [-0.46, 2.98, 30.96], [-1.88, 3.78, 29.83], [-3.22, 9.47, 41.04], [-3.23, 1.36, 38.83], [-1.84, 0.55, 37.68], [-3.23, 9.46, 36.51], [-3.23, 1.35, 34.35], [-3.22, 9.48, 32.16], [-1.85, 0.57, 30.97], [-3.24, 1.42, 29.84], [-1.84, 7.04, 41.04], [-1.84, 8.65, 38.83], [-0.45, 7.84, 37.68], [-1.84, 7.03, 36.51], [-1.84, 8.64, 34.35], [-1.84, 7.03, 32.17], [-0.46, 7.84, 30.98], [-1.86, 8.65, 29.87], [-3.22, 4.61, 41.04], [-3.23, 6.22, 38.83], [-1.84, 5.41, 37.68], [-3.23, 4.6, 36.51], [-3.23, 6.21, 34.35], [-3.2, 4.61, 32.2], [-1.84, 5.41, 30.98], [-3.28, 6.22, 29.9], [-4.61, 2.18, 41.04], [-4.61, 3.79, 38.83], [-3.23, 2.98, 37.68], [-4.61, 2.17, 36.51], [-4.62, 3.78, 34.35], [-4.62, 2.16, 32.19], [-3.21, 2.98, 31.04], [-4.62, 3.84, 30.02], [-6.0, 9.47, 41.04], [-6.0, 1.36, 38.83], [-4.61, 0.55, 37.68], [-6.0, 9.46, 36.51], [-6.0, 1.35, 34.35], [-6.01, 9.48, 32.16], [-4.62, 0.58, 30.99], [-5.99, 1.42, 29.84], [-4.61, 7.04, 41.04], [-4.61, 8.65, 38.83], [-3.23, 7.84, 37.68], [-4.61, 7.03, 36.51], [-4.62, 8.64, 34.35], [-4.62, 7.05, 32.21], [-3.23, 7.85, 31.03], [-4.62, 8.68, 29.94], [-6.0, 4.61, 41.04], [-6.0, 6.22, 38.83], [-4.61, 5.41, 37.68], [-6.0, 4.6, 36.51], [-6.0, 6.21, 34.35], [-6.03, 4.61, 32.2], [-4.62, 5.43, 31.12], [-5.95, 6.22, 29.9]], "largest_force_eV_per_A": 0.084}, "notes_on_the_results": {"warnings": ["The Fermi level has reached r²SCAN's own conduction band, whose carriers hold it back, so the barriers are less sure. The edges are read just behind the relaxed atoms."]}, "run_times": ["structure search with the learned potential PET-MAD and D3 (244 atoms): 308 s on 16 vCPUs (AMD EPYC).", "r²SCAN+rVV10 potentials and edges of a bulk crystal in our DFT code (4 atoms): 7 s on 16 vCPUs (Intel Xeon).", "HSE06 band edges of a bulk crystal in our DFT code (4 atoms): 36 s on 16 vCPUs (AMD EPYC).", "r²SCAN+rVV10 relaxation of a slab in our DFT code, 5 runs (84 to 244 atoms): 119 to 3,956 s each on 16 vCPUs (AMD EPYC, Intel Xeon).", "r²SCAN+rVV10 single point of a slab in our DFT code, 2 runs (244 atoms): 479 to 612 s each on 60 vCPUs (Intel Xeon).", "r²SCAN+rVV10 single point of a slab in our DFT code, 3 runs (84 to 160 atoms): 178 to 298 s each on 16 vCPUs (Intel Xeon)."]}